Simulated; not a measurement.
{"formula": "Fr2KYAt6", "space_group": "Fm-3m", "property": "orbital make-up of the electronic states", "method": {"name": "r²SCAN+rVV10, with Löwdin's projections of the states", "program": "our DFT code", "known_error": "In our tests on 61 crystals, our DFT code and VASP agreed within 0.05 eV on a centre and 1 point on a share nine times in ten, but another choice of orbitals often changes a share by 10 to 60% of itself, and typically moves a centre by 0.1 eV, or by 0.3 for an early metal's d and 0.7 for a metal's p."}, "notes": ["Our DFT code projects the states on free atoms' orbitals, made orthogonal by Löwdin's method, and our own script averages over energy, so counts and shares are approximate.", "A shell's centre is the mean energy of the middle 80% of its filled states, over all its element's atoms, and its marks are the means around their 10% and 90% points. Its count includes its share of the bonds, so a formally empty shell has one too.", "Energies are from the valence-band top, and states are counted down to −17 eV. A shell may have gaps between its marks, so its centre is a mean and needn't be a level. Weight in a distant band can pull a mark far out, and the centre too.", "The shares of the highest filled and the lowest empty state are means over any states that are degenerate with them. Those within 0.3 eV can differ, since a flatter band nearby can outweigh that state.", "The rest of the states lies in shells that aren't named, such as most elements' outer s, or in no orbital, as between the atoms. At the lowest empty state it is so large that the named shells are a poor description. Most metals' empty p shells aren't projected on, so their neighbours' counts and shares take in part of that weight.", "The d shell of Y is wide enough to take in part of the neighbours' states, so its weight in the filled states can be too high.", "These states are calculated without spin–orbit coupling, which would split At 6p.", "The remaining notes are on the crystal's structure and ground state.", "Nearly all the compounds of At and Fr from which the hull is built are copies of like elements' compounds, so a missing competing phase is likelier than usual.", "Spin–orbit coupling, left out unless a result names it, is strong in At. In our r²SCAN tests it raised four astatides' formation energies by 0.2 eV per At atom, lowered KAtF₄'s by as much, and narrowed the astatides' gaps by up to 0.9 eV.", "The gap in r²SCAN+rVV10 is typically 20 to 30% too narrow, by our tests.", "With spin–orbit coupling a gap in r²SCAN+rVV10 is usually too narrow, so it needn't be nearer the real one than the gap without."], "structure": {"cell": {"a": 12.836}, "sites": [["Fr", "8c", 0.25, 0.25, 0.25], ["K", "4a", 0, 0, 0], ["Y", "4b", 0.5, 0.5, 0.5], ["At", "24e", 0.26, 0, 0]], "relaxed_in": "r²SCAN+rVV10", "starting_structure": "a guess, made by putting other elements into another crystal's structure, with its cell estimated from like compounds, by learned potentials and a fit to DFT's volumes"}, "values": {"filled_shells": {"K 3p": {"electrons_per_atom": 6.0, "centre_eV": -13.03, "lower_mark_eV": -13.7, "upper_mark_eV": -12.9}, "Y 4d": {"electrons_per_atom": 1.8, "centre_eV": -1.97, "lower_mark_eV": -9.2, "upper_mark_eV": -1.3}, "At 6p": {"electrons_per_atom": 5.5, "centre_eV": -1.14, "lower_mark_eV": -2.1, "upper_mark_eV": -0.3}}, "shares_within_0.3_eV_of_the_valence_band_top_percent": {"At 6p": 99, "the rest": 1}, "shares_within_0.3_eV_of_the_conduction_band_bottom_percent": {"Y 4d": 78, "At 6p": 8, "the rest": 15}, "shares_of_the_highest_filled_state_percent": {"At 6p": 100}, "shares_of_the_lowest_empty_state_percent": {"the rest": 100}}, "ground_state": {"method": "r²SCAN+rVV10", "program": "our DFT code", "energy_above_hull_meV_per_atom": 45, "magnetic_order": "none"}, "notes_on_the_results": {"notes": ["The highest energy at which K 3p holds most of the states is −12.92 eV, and the next band begins 6.05 eV above that."]}, "run_times": {"this_property": ["Our DFT code, r²SCAN+rVV10 single point with density of states (10 atoms, 4×4×4 k-mesh, 8×8×8 k-mesh for the density of states): 55 s on 16 vCPUs (Intel Xeon)."]}}